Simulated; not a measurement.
{"material": "amorphous As₁₄Si₇S₇₉", "family": "chalcogenide glasses", "design": {"Ge": 0, "As": 14, "Sb": 0, "Si": 7, "Ga": 0, "chalcogens": {"S": 100}}, "nominal_atomic_percent": {"As": 14, "Si": 7, "S": 79.0}, "method": "One small cell of this glass, which a learned potential quenched from the melt. r²SCAN-D3 in the DFT code relaxed the atoms without spin, in a cell whose volume the potential had set, and HSE06 was run on the result. A gap lies between a cell's highest filled and lowest empty levels at Γ. The gap without tail states leaves about four orbitals per hundred atoms out of each band. The formation energy is from the elements' crystals, with no correction. The quench is many orders of magnitude faster than any real melt's, and the glass has no hydrogen or pores, so a deposited film may be denser or lighter. This composition may crystallise or unmix when it is really melted. In tests r²SCAN-D3 lowered the potential's resting cells by 20 to 75 meV/atom, so the potential's structures are approximate.", "check_against_measurements": "None of these values has been checked against measurements.", "atoms_in_the_cell": {"As": 10, "S": 62, "Si": 6}, "shows_crystalline_order": false, "formation_energy_ev_per_atom": -0.139, "r2scan_gap_ev": 1.829, "r2scan_gap_without_tail_states_ev": 2.387, "hse06_gap_ev": 2.531, "hse06_gap_without_tail_states_ev": 3.126, "relaxation": {"converged": true, "steps": 21, "energy_change_ev": -2.826, "largest_force_left_ev_per_angstrom": 0.055}, "structure_from_the_learned_potential": {"cubic_cell_side_angstrom": 13.011, "positions_angstrom": {"As": [[7.582, 12.459, 3.609], [6.348, 4.061, 0.146], [1.423, 2.656, 12.727], [9.169, 3.604, 2.329], [2.053, 0.914, 2.546], [5.414, 10.137, 5.135], [4.652, 1.576, 4.152], [3.857, 7.382, 2.149], [5.855, 3.605, 9.832], [10.715, 1.791, 11.721]], "S": [[9.178, 5.869, 2.779], [2.103, 2.886, 6.83], [11.443, 11.095, 10.135], [9.026, 0.282, 11.568], [11.669, 7.152, 7.794], [10.268, 5.055, 10.202], [4.915, 11.685, 12.193], [9.694, 0.097, 3.038], [6.759, 0.285, 1.677], [1.096, 10.774, 3.639], [12.163, 8.169, 3.728], [11.374, 3.539, 1.718], [9.211, 8.415, 10.028], [8.727, 9.476, 4.549], [12.023, 0.299, 12.841], [4.8, 2.083, 8.492], [0.194, 5.8, 8.118], [5.495, 7.214, 3.705], [7.104, 4.802, 5.109], [9.576, 2.541, 5.791], [7.315, 9.181, 6.004], [12.304, 2.802, 3.375], [9.576, 0.562, 6.281], [6.652, 7.102, 0.485], [5.933, 2.359, 11.695], [10.639, 12.634, 4.792], [8.761, 4.885, 8.763], [5.402, 12.016, 6.465], [7.781, 10.287, 2.921], [3.938, 9.089, 6.52], [0.503, 7.058, 2.677], [0.061, 2.857, 9.694], [10.176, 10.246, 0.008], [2.036, 5.779, 11.556], [2.164, 0.804, 6.955], [7.997, 3.035, 9.15], [12.102, 4.273, 4.807], [4.052, 3.407, 7.1], [6.054, 9.975, 9.268], [11.427, 3.226, 6.445], [2.976, 2.835, 3.319], [12.166, 7.822, 11.251], [8.767, 5.957, 4.776], [2.997, 5.632, 9.702], [6.371, 5.927, 11.816], [1.67, 1.955, 10.563], [11.57, 1.478, 9.608], [4.04, 9.668, 1.973], [3.088, 11.356, 9.117], [1.871, 6.922, 8.552], [6.144, 2.089, 2.437], [2.231, 7.286, 3.779], [3.778, 12.68, 3.345], [12.343, 10.061, 2.919], [3.66, 8.779, 11.561], [2.796, 1.019, 0.397], [2.978, 4.375, 12.683], [5.791, 5.165, 3.556], [0.669, 0.345, 5.583], [6.893, 9.041, 12.879], [0.799, 11.288, 5.611], [8.605, 3.853, 0.157]], "Si": [[10.837, 7.064, 9.773], [4.618, 10.613, 7.829], [4.851, 9.728, 0.032], [10.73, 9.394, 11.163], [10.657, 11.986, 11.9], [4.411, 10.482, 10.509]]}}, "structure_relaxed_by_dft": {"cubic_cell_side_angstrom": 13.011, "positions_angstrom": {"As": [[7.827, 12.046, 3.353], [6.284, 4.166, 0.197], [1.27, 2.45, 13.003], [9.188, 3.923, 2.237], [2.228, 1.212, 3.086], [5.542, 10.219, 5.173], [5.298, 1.623, 3.827], [3.687, 7.083, 2.064], [6.058, 3.73, 9.573], [10.583, 1.895, 11.614]], "S": [[8.968, 6.171, 2.862], [2.396, 2.779, 7.1], [11.712, 11.163, 10.204], [9.013, 0.276, 11.283], [11.917, 7.293, 7.812], [10.4, 5.125, 10.226], [4.455, 11.549, 12.119], [9.598, 0.3, 2.671], [6.569, 12.316, 1.485], [1.428, 11.065, 3.839], [12.169, 8.858, 2.899], [11.372, 4.03, 1.549], [9.398, 8.533, 9.721], [8.799, 9.753, 5.263], [11.825, 0.426, 12.89], [5.153, 1.829, 8.661], [0.412, 5.89, 7.848], [4.551, 6.661, 4.116], [7.163, 5.038, 5.386], [9.856, 2.947, 5.65], [7.126, 8.726, 5.857], [12.422, 2.955, 2.929], [9.672, 0.934, 5.922], [6.658, 7.276, 0.592], [5.774, 2.713, 11.574], [10.652, 12.975, 4.389], [9.242, 4.7, 8.502], [5.629, 11.867, 6.759], [8.704, 9.947, 3.214], [3.831, 9.19, 6.248], [0.259, 7.513, 1.83], [0.133, 3.003, 10.068], [10.038, 10.262, 12.848], [1.69, 5.576, 12.168], [1.481, 1.02, 7.613], [8.208, 3.055, 9.013], [12.683, 4.26, 4.535], [4.423, 2.43, 6.846], [5.628, 9.551, 9.344], [11.826, 3.358, 6.17], [3.609, 3.036, 3.358], [12.158, 7.79, 11.339], [9.081, 6.054, 4.844], [2.655, 5.321, 10.215], [5.915, 6.052, 12.027], [1.698, 1.905, 10.848], [11.638, 1.693, 9.596], [3.774, 9.404, 2.058], [2.781, 11.105, 9.01], [2.039, 6.719, 8.943], [6.311, 1.321, 1.713], [1.684, 6.773, 3.133], [3.898, 12.863, 3.78], [12.843, 10.776, 2.557], [3.187, 8.611, 11.686], [2.537, 0.809, 0.867], [2.736, 4.246, 0.252], [5.98, 5.083, 3.828], [0.232, 0.286, 6.133], [6.529, 9.155, 12.835], [0.723, 11.332, 5.76], [8.581, 4.213, 0.095]], "Si": [[10.958, 7.09, 9.725], [4.449, 10.468, 7.829], [4.435, 9.643, 0.07], [10.823, 9.435, 11.047], [10.641, 12.041, 11.838], [3.976, 10.209, 10.513]]}}, "run_times": ["a learned potential's quench at 0.5 K/ps in LAMMPS, 4 melts to a run, 4 runs (400 atoms): 4,640 to 7,470 s each on 4 vCPUs (AMD EPYC, Intel Xeon).", "a learned potential's quench of 6 small cells in LAMMPS (81 atoms): 266 s on 4 vCPUs (AMD EPYC).", "r²SCAN-D3 relaxation, 6 runs (78 to 83 atoms): 183 to 413 s each on 16 vCPUs (Intel Xeon).", "r²SCAN-D3 single point, 6 runs (78 to 83 atoms): 9 to 19 s each on 16 vCPUs (Intel Xeon).", "HSE06 single point, 5 runs (78 to 83 atoms): 22 to 50 s each on 16 vCPUs (Intel Xeon).", "HSE06 single point (83 atoms): 190 s on 16 vCPUs (Intel Xeon)."]}